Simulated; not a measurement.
{"material": "P4/mmm TiAl(110) on Fm-3m AgCl(100)", "family": "metals on semiconductors and insulators", "design": {"substrate": "AgCl", "film": "TiAl", "fit": 1}, "method": "One abrupt interface between two stoichiometric slabs in vacuum, at 0 K, with the film strained to the substrate. Indices are on the axes of each space group's standard setting. Each crystal was relaxed beforehand in r²SCAN+rVV10 in VASP. The learned potential PET-MAD ranked its faces and endings, and with D3 chose the arrangement, and but for magnetic metals and some other magnets set the film's thinning and inner displacements and each slab's far face, which DFT holds as they are. r²SCAN+rVV10 in our DFT code (PAW, 480 eV, dipole correction) relaxed up to 6 Å on each side of the interface, and the same atoms of each slab alone, for up to three pairs of endings. The values are those of the pair with the highest work of separation less the cost of its two cuts, which is the potential's less what the bare slabs gain in DFT. Band edges are those of the unstrained bulk crystals in HSE06, plus any spin–orbit shift from r²SCAN in VASP, lined up by the atoms' potentials in each slab's middle, and followed to the interface along any field there.", "check_against_measurements": {"summary": "The barriers were compared with published measurements on 249 pairs, whatever face was measured and with a pair's two barriers related by its measured gap, and were 0.45 eV off for electrons and 0.53 for holes (root mean square), with the largest misses on wide gaps. Their differences between two substrates under one metal beat predicting none, though for electrons only narrowly without the gaps of over 5 eV, but those between two metals on one substrate didn't: they were 0.44 eV off against 0.38, though 70% of those measured at 0.2 eV or more had the right sign. The works were compared with those of 62 pairs, mostly from liquid drops on ceramics or glass and then raised by 28% (the median by which the solid metals' calculated surface energies exceed their liquids' measured surface tensions), and were 0.76 J/m² too high on average, most of all on nitrides, SiC and diamond, and their differences were worse than predicting none (1.04 against 0.54 J/m²). The dipole is unchecked. Where two metals' barriers were calculated to differ by 0.65 eV or more, the measured difference was typically a third of that, so a ranking of metals is the calculation's, and may not hold in real contacts. The 25 electron barriers that were calculated at 0.6 eV or less, with 1.5 eV or more for holes, were 0.5 eV too low on average. About a fifth of the library was added after this comparison: most of its magnets, ordered alloys and semimetals, every crystal of over 24 atoms, and those with Pr, Nd or a noble gas. Eleven electron barriers with those metals, seven of them Cr's, were then 0.77 eV off, or 0.43 without Cr on BN, which was 2.2 eV too low. Three more were stopped unfinished.", "properties": {"electron barrier": {"bar": "missed, with an error in a change of substrate of 0.63 eV, against a bar of 0.40 and 1.31 for predicting no change", "least_change_taken_as_resolved": "0.65 eV"}, "hole barrier": {"bar": "missed, with an error in a change of substrate of 0.80 eV, against a bar of 0.40 and 1.71 for predicting no change", "least_change_taken_as_resolved": "0.8 eV"}}, "failed": {"a barrier's change between two metals on one substrate": "an error of 0.44 eV, against a bar of 0.40 and 0.38 for predicting no change", "work of separation": "an error in a change of 1.04 J/m², against a bar of 0.45 and 0.54 for predicting no change"}}, "known_limit": "Against measurements of liquid metals on crystals with a gap, this method's works of separation did worse than predicting no change. They are those of ideal, clean faces, and can be many times the measured ones, above all on diamond, SiC and nitrides. Our DFT code often warns that a k-mesh, which is shifted off Γ, lacks the crystal's symmetry. For 107 bulk crystals with that warning, the HSE06 gaps were within 0.1 eV of VASP's. Its effect on the slabs is untested.", "warnings": ["Nothing tests how far the two crystals would react in time, or whether this interface could be grown. Other faces, endings or oxygen contents can give very different values."], "caution": "Some of these results are doubtful; see the notes after them.", "substrate": {"formula": "AgCl", "space_group": "Fm-3m", "lattice_lengths_A": [5.502, 5.502, 5.502], "face": "(100)", "cells_in_the_ending": 1, "outer_planes_before_relaxing": "AgCl, AgCl at 2.8 Å", "on_the_relaxed_bare_face": "each element's outermost atom lies at a depth of 0.0 Å for Cl and 0.3 Å for Ag", "hse06_gap_eV": 2.36, "r2scan_rvv10_gap_without_spin_orbit_coupling_eV": 1.42, "spin_orbit_coupling_included": true, "bare_ionisation_energy_eV": 6.33, "bare_electron_affinity_eV": 3.97}, "film": {"formula": "TiAl", "space_group": "P4/mmm", "lattice_lengths_A": [2.806, 2.806, 4.061], "face": "(110)", "cells_in_the_ending": 1, "outer_planes_before_relaxing": "TiAl, TiAl at 2.0 Å", "on_the_relaxed_bare_face": "each element's outermost atom lies at a depth of 0.0 Å for Al and 0.0 Å for Ti", "note": "The lattice lengths are the unstrained crystal's, and the bare levels the strained film's.", "bare_work_function_eV": 4.21}, "fit": "1 cell of TiAl(110) on 1 of AgCl(100), with [001] along [011], in 15.1 Å² and 28 atoms; the film is strained by −2.0% and −4.2% in the plane and +3.3% along its normal", "values": {"electron_barrier_eV": -0.26, "hole_barrier_eV": 2.62, "work_of_separation_J_per_m2": 1.8, "shortest_distance_across_A": 2.44, "interface_dipole_eV": 0.5}, "standard_errors": {"electron_barrier_eV": 0.26, "hole_barrier_eV": 0.26, "interface_dipole_eV": 0.26}, "definitions": {"electron_barrier_eV": "The substrate's conduction edge less the Fermi level.", "hole_barrier_eV": "The Fermi level less the substrate's valence edge.", "work_of_separation_J_per_m2": "The energy to part the interface into two relaxed slabs, with the film still strained.", "shortest_distance_across_A": "The shortest distance between an atom of the substrate and one of the film.", "interface_dipole_eV": "How far joining raises the film's levels against the substrate's, from where a common vacuum level puts them.", "standard_errors": "Rough allowances for tied endings, a field in a slab, charge in r²SCAN's bands or a semimetal's gap on the k-mesh. They aren't statistical, and leave out the method's own error."}, "search": ["the learned potential PET-MAD, with D3's dispersion, relaxed 32 placings, and has a work of separation of 2.02 J/m² for this one", "AgCl ends, before relaxing and in one cell of its face, in AgCl, AgCl at 2.8 Å", "TiAl ends, before relaxing and in one cell of its face, in TiAl, TiAl at 2.0 Å", "TiAl's (110) is (100) on the fcc-like axes that are often used for it"], "other_endings": [], "bonding": "shortest distance across 2.44 Å (Al–Ag, the film's atom first); contacts within 1.17 times their covalent radii and 0.7 Å of both atoms' shortest: Al–Ag 6.6 per nm² at 2.44 Å, Ti–Cl 6.6 per nm² at 2.53 Å", "structure": {"cell_A": [[3.891, 0.0, 0.0], [0.0, 3.891, 0.0], [0.0, 0.0, 46.08]], "symbols": "Ag Cl Ag Cl Ag Cl Ag Cl Ag Cl Ag Cl Ag Cl Ag Cl Ti Al Ti Al Ti Al Ti Al Ti Al Ti Al", "substrate_atoms": 16, "positions_from_the_learned_potential_A": [[1.95, 1.97, 7.25], [0.01, 0.03, 7.04], [0.02, 0.02, 9.82], [1.97, 1.97, 9.95], [1.95, 1.95, 12.67], [0.0, 0.0, 12.67], [0.0, 0.0, 15.42], [1.95, 1.95, 15.42], [1.95, 1.95, 18.17], [0.0, 0.0, 18.17], [0.0, 0.0, 20.93], [1.95, 1.95, 20.93], [3.15, 1.96, 23.28], [1.06, 0.01, 23.82], [1.02, 0.02, 26.59], [2.96, 1.96, 26.11], [2.96, 0.0, 39.03], [1.02, 1.95, 39.04], [2.97, 1.95, 36.99], [1.02, 0.01, 37.03], [2.97, 0.01, 34.96], [1.02, 1.95, 34.96], [2.97, 1.95, 32.95], [1.02, 0.01, 32.92], [2.96, 0.0, 30.91], [1.02, 1.95, 30.85], [2.96, 1.95, 28.57], [1.02, 0.01, 29.05]], "relaxed_positions_A": [[1.95, 1.97, 7.25], [0.01, 0.03, 7.04], [0.02, 0.02, 9.82], [1.97, 1.97, 9.95], [1.95, 1.95, 12.67], [0.0, 0.0, 12.67], [0.0, 0.0, 15.42], [1.95, 1.95, 15.42], [1.95, 1.95, 18.17], [0.0, 0.0, 18.17], [0.0, 0.0, 20.93], [1.95, 1.95, 20.93], [3.06, 1.96, 23.36], [0.99, 0.01, 23.73], [0.99, 0.01, 26.66], [2.93, 1.96, 26.1], [2.95, 0.0, 39.08], [1.0, 1.95, 39.08], [2.95, 1.95, 37.04], [1.01, 0.01, 37.08], [2.95, 0.01, 35.0], [1.01, 1.95, 35.01], [2.95, 1.95, 32.99], [1.01, 0.01, 32.95], [2.95, 0.01, 30.96], [1.01, 1.95, 30.87], [2.95, 1.95, 28.63], [1.0, 0.01, 29.1]], "largest_force_eV_per_A": 0.043}, "notes_on_the_results": {"warnings": ["The Fermi level has reached r²SCAN's own conduction band, whose carriers hold it back, so the barriers are less sure. The edges are read just behind the relaxed atoms.", "A negative barrier's size isn't reliable, since the edges were corrected after the charge had settled, and the k-mesh misses the band's extremum. It means that there is little or no barrier, and that the other is about the gap."]}, "run_times": ["structure search with the learned potential PET-MAD and D3 (28 atoms): 98 s on 16 vCPUs (AMD EPYC).", "r²SCAN+rVV10 potentials and edges of a bulk crystal in our DFT code (2 atoms): 7 s on 16 vCPUs (Intel Xeon).", "HSE06 band edges of a bulk crystal in our DFT code (2 atoms): 9 s on 16 vCPUs (Intel Xeon).", "r²SCAN+rVV10 relaxation of a slab in our DFT code, 3 runs (12 to 28 atoms): 19 to 52 s each on 16 vCPUs (AMD EPYC).", "r²SCAN+rVV10 single point of a slab in our DFT code, 3 runs (12 to 28 atoms): 11 to 49 s each on 16 vCPUs (AMD EPYC)."]}